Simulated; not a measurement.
{"subject": "Segregation of Mo to the Σ7 (321)[-111] symmetric tilt boundary of Rh (fcc)", "series": ["Guests at the Σ7 (321)[-111] symmetric tilt boundary of Rh (fcc), in which the guest changes", "Mo at the grain boundaries of Rh (fcc), in which the boundary changes", "Mo at the Σ7 (321)[-111] symmetric tilt boundary of fcc metals, in which the host changes"], "method": "Plane-wave PAW r²SCAN, at a cutoff of 450 eV, with no spin–orbit coupling, zero-point energy or entropy. The periodic cell has 144 sites and one guest for every 0.81 nm² of the boundary, 8.5 Å from its images. Its size is fixed, and its second boundary, whose atoms are held, is 12.4 Å away. The learned potential PET-MAD proposed forms at the boundary from 22 starts. r²SCAN relaxed 6 of those forms, mostly the likeliest to be lowest. The perfect crystal, in a cell of 108 sites, was searched likewise. The starts had the guest both on sites and in holes, and an atom that it replaces goes to the perfect crystal. A guest beside a vacancy wasn't tried, and a large one may lie lower there. Relaxations ran to 0.015 eV/Å, looser than the program's default, on 5 k-points with a Gaussian smearing of 0.25 eV. Each energy is a single point on 29 k-points, at a smearing of 0.15 eV, with a search for lower electronic states, extrapolated to no smearing. In those the program solves a few k-points and interpolates to the rest, which isn't its default, and the search's trials take a coarser mesh. The other cells' meshes are about as dense. The other methods are such single points on r²SCAN's lowest structures, scaled to their own volume of Rh: PBEsol (360 eV, lengths × 0.9943) and RPBE (360 eV, lengths × 1.0142). Neighbours are an element's atoms up to 1.25 times as far as its nearest. A segregation energy is a form's energy less that of the guest's lowest form in the perfect crystal, so a negative one means that the boundary binds it. Whether the guest would dissolve or precipitate isn't tested.", "known_errors": "In our tests on 14 cases in metals, twice the area moved the lowest segregation energy by 0.04 eV on average (6% of the mean size, and at most 0.20 eV), and the change in the work of separation by 0.05 eV on average (5% of the mean size, and at most 0.39 eV). Harder searches on other potentials found a form over 0.05 eV lower, in the bulk or at the boundary, in none of 40 random cases, and on the faces in 1 of 40.", "lab_check": "This sort missed its lab check, of segregation energies in metals. Differences between guests' enthalpies in one metal were off by 0.43 eV, or 139% of their measured size. The median of three of our higher-energy boundaries stood for a polycrystal. Ours is the lowest site's energy at 0 K, while a measurement is made hot, and averages over many sites.", "clean_boundary": {"method": "r²SCAN", "crystal": "fcc", "sigma": 7, "disorientation_deg": 38.21, "energy_J_m2": 1.349, "excess_volume_A": 0.25, "work_of_separation_J_m2": 4.01, "roomiest_hole_radius_A": 2.13, "roomiest_hole_radius_in_the_bulk_A": 1.9, "repeat_in_coincidence_cells": 1, "found_by": "A search of 1,778 trials on interatomic potentials, ranked by the learned PET-MAD, varied the grains' slide, the boundary's number of atoms and its repeat, at the crystal's composition. r²SCAN relaxed the lowest candidates, and this is the lowest of those that ended soundly, or the simplest that ties with it."}, "in_the_perfect_crystal": [{"form": "in place of Rh", "r²SCAN": {"site_without_the_guest": {"neighbours": "12 Rh at a mean 2.69 Å", "Voronoi_volume_A3": 13.7}, "guest_to_neighbours_A": {"Rh": [2.67, 2.67, 2.67, 2.67, 2.67, 2.67, 2.67, 2.67, 2.67, 2.67, 2.67, 2.67]}, "guest_Voronoi_volume_A3": 13.5, "largest_move_of_the_host_A": 0.03, "guest_Bader_charge_e": 1.08}}], "at_the_boundary": [{"form": "in place of Rh, 3.0 Å from the plane (the tightest site)", "such_places_per_nm2": 7.4, "r²SCAN": {"site_without_the_guest": {"neighbours": "12 Rh at a mean 2.67 Å", "Voronoi_volume_A3": 13.5}, "guest_to_neighbours_A": {"Rh": [2.58, 2.6, 2.64, 2.65, 2.66, 2.67, 2.67, 2.68, 2.69, 2.7, 2.7, 2.71]}, "guest_Voronoi_volume_A3": 13.3, "largest_move_of_the_host_A": 0.04, "guest_Bader_charge_e": 1.08, "segregation_energy_eV": -0.02}}, {"form": "in place of Rh, 1.9 Å from the plane", "such_places_per_nm2": 7.4, "r²SCAN": {"site_without_the_guest": {"neighbours": "12 Rh at a mean 2.74 Å", "Voronoi_volume_A3": 14.5}, "guest_to_neighbours_A": {"Rh": [2.61, 2.63, 2.65, 2.65, 2.66, 2.66, 2.68, 2.68, 2.69, 2.76, 2.89, 3.14]}, "guest_Voronoi_volume_A3": 14.3, "largest_move_of_the_host_A": 0.04, "guest_Bader_charge_e": 1.07, "segregation_energy_eV": 0.03}}, {"form": "in place of Rh, 0.8 Å from the plane (the roomiest site)", "such_places_per_nm2": 7.4, "r²SCAN": {"site_without_the_guest": {"neighbours": "10 Rh at a mean 2.68 Å", "Voronoi_volume_A3": 14.9}, "guest_to_neighbours_A": {"Rh": [2.47, 2.49, 2.58, 2.6, 2.61, 2.63, 2.7, 2.86, 3.01, 3.02]}, "guest_Voronoi_volume_A3": 14.9, "largest_move_of_the_host_A": 0.05, "guest_Bader_charge_e": 1.08, "segregation_energy_eV": 0.06}}, {"form": "in place of Rh, 3.4 Å from the plane", "such_places_per_nm2": 7.4, "r²SCAN": {"site_without_the_guest": {"neighbours": "12 Rh at a mean 2.70 Å", "Voronoi_volume_A3": 13.9}, "guest_to_neighbours_A": {"Rh": [2.66, 2.66, 2.66, 2.67, 2.67, 2.67, 2.68, 2.68, 2.69, 2.69, 2.7, 2.72]}, "guest_Voronoi_volume_A3": 13.6, "largest_move_of_the_host_A": 0.08, "guest_Bader_charge_e": 1.08, "segregation_energy_eV": 0.08}}, {"form": "in place of Rh, 0.5 Å from the plane", "such_places_per_nm2": 7.4, "r²SCAN": {"site_without_the_guest": {"neighbours": "9 Rh at a mean 2.58 Å", "Voronoi_volume_A3": 14.0}, "guest_to_neighbours_A": {"Rh": [2.46, 2.49, 2.52, 2.57, 2.58, 2.59, 2.6, 2.63, 2.65]}, "guest_Voronoi_volume_A3": 13.7, "largest_move_of_the_host_A": 0.05, "guest_Bader_charge_e": 1.05, "segregation_energy_eV": 0.08}}, {"form": "in place of Rh, 2.4 Å from the plane", "such_places_per_nm2": 7.4, "r²SCAN": {"site_without_the_guest": {"neighbours": "11 Rh at a mean 2.67 Å", "Voronoi_volume_A3": 14.2}, "guest_to_neighbours_A": {"Rh": [2.58, 2.59, 2.63, 2.65, 2.67, 2.67, 2.68, 2.68, 2.68, 2.69, 2.69]}, "guest_Voronoi_volume_A3": 14.0, "largest_move_of_the_host_A": 0.05, "guest_Bader_charge_e": 1.07, "segregation_energy_eV": 0.2}}], "lowest_form": {"segregation_energy_eV": {"r²SCAN": -0.02, "PBEsol": -0.02, "RPBE": -0.02}, "agreement": "In r²SCAN, PBEsol and RPBE the value is within 0.05 eV of zero."}, "cohesion": {"method": "The cell is parted at the weakest cut that was found for the clean boundary (others may be as weak) by 13 Å of vacuum, with a dipole correction, and relaxed. The change in the work of separation is the guest's energy on the faces less that in its lowest form at the boundary (Rice and Wang's measure), so a positive one strengthens it and a negative one embrittles it. This is ideal brittle parting, with no plasticity, and it matters only as far as the guest gathers there. r²SCAN relaxed 3 of the potential's forms on the faces.", "lab_check": "This sort passed its lab check, of the sign of a guest's effect on cohesion in metals. Most of those measurements are loose, and the size of the change is unchecked.", "doubts": ["Some of these results are doubtful; see the notes after them."], "with_the_guest_in_its_lowest_form_on_or_just_under_either_face": {"form": "in place of Rh, 2.3 Å beneath the outermost plane of a face", "r²SCAN": {"site_without_the_guest": {"neighbours": "12 Rh at a mean 2.67 Å", "Voronoi_volume_A3": 13.5}, "guest_to_neighbours_A": {"Rh": [2.51, 2.58, 2.62, 2.66, 2.66, 2.67, 2.68, 2.7, 2.7, 2.71, 2.74, 2.75]}, "guest_Voronoi_volume_A3": 13.4, "largest_move_of_the_host_A": 0.04, "guest_Bader_charge_e": 1.13, "change_in_work_function_eV": -0.02, "segregation_energy_eV": -0.25}, "change_in_work_of_separation_eV_per_guest": {"r²SCAN": -0.23, "PBEsol": -0.24, "RPBE": -0.23}, "at_this_coverage": {"r²SCAN": {"J_m2": -0.05, "percent_of_the_clean_work": -1.1}}, "agreement": "The methods agree on the sign. In r²SCAN, PBEsol and RPBE it lowers the work of separation of the boundary. They span 0.01 eV, or 4% of the largest."}, "with_the_guest_left_where_that_cut_finds_it": "the same form", "notes_on_the_results": {"doubts": ["In r²SCAN, on the faces, the cell without the guest is magnetic, which may be an artefact."]}}, "structure": {"about": "The lowest form at the boundary, relaxed in r²SCAN, in Å, from the guest outwards. The boundary is normal to z.", "cell": [[8.777, -4.105, 0.0], [2.194, 8.21, 0.0], [0.0, 0.0, 24.875]], "atoms": "Mo 0.00 0.00 0.00; Rh 0.06 -0.93 2.40; Rh -0.16 1.56 2.08; Rh -0.01 2.60 -0.49; Rh 2.16 1.14 -1.04; Rh 2.16 -1.48 -0.51; Rh -2.17 -1.19 1.00; Rh -2.21 1.42 0.47; Rh 2.19 0.33 1.50; Rh -0.02 0.86 -2.55; Rh -2.20 -0.31 -1.53; Rh -0.03 -2.66 0.46; Rh -0.03 -1.77 -2.05; Rh 2.20 2.90 1.00; Rh 2.18 -0.60 -3.06; Rh -2.22 2.32 -2.07; Rh -2.22 -2.94 -1.04; Rh 2.06 -2.53 2.04; Rh -1.12 0.32 4.28; Rh -2.15 3.19 2.38; Rh 4.37 1.44 0.46; Rh 4.36 -0.32 -1.54; Rh -0.01 3.50 -3.05; Rh 4.37 -1.18 1.00; Rh -2.21 4.09 -0.04; Rh 2.17 2.02 -3.59; Rh -4.39 1.13 -1.04; Rh 2.18 -4.12 -0.05; Rh -0.02 -0.91 -4.57; Rh -2.21 0.55 -4.07; Rh -4.40 0.33 1.51; Rh 2.17 -3.24 -2.57; Rh -4.40 -1.49 -0.51; Rh -0.02 4.43 1.52; Rh -0.03 -4.43 -1.54; Rh -1.26 -2.55 3.74; Rh -2.22 -2.08 -3.59; Rh -3.25 -0.92 3.41; Rh 1.16 3.19 3.42; Rh 3.33 -0.92 3.43; Rh 1.11 -1.19 4.83; Rh 3.15 1.58 3.75; Rh -3.44 1.57 3.74; Rh 4.38 2.34 -2.07; Rh -0.02 1.74 -5.11; Rh -4.42 -0.61 -3.07; Rh -0.02 -3.57 -4.09; Rh 1.06 1.43 5.32; Rh -1.09 2.91 4.80; Rh 1.08 -3.77 4.28; Rh 2.25 -5.02 2.37; Rh 4.37 0.55 -4.07; Rh -2.21 3.19 -4.57; Rh 2.17 0.27 -5.60; Rh -2.21 4.97 -2.57; Rh 4.36 -2.09 -3.59; Rh 2.17 -2.37 -5.10; Rh -2.36 5.66 2.07; Rh -1.12 -1.49 6.31; Rh -2.23 -1.20 -6.13; Rh 3.27 -0.01 5.85; Rh -3.31 -0.02 5.84; Rh 3.26 -2.68 5.33; Rh -3.33 -2.68 5.33; Rh -3.32 4.43 4.28; Rh -1.13 1.15 6.83; Rh -2.23 1.43 -6.59; Rh -0.02 4.37 -5.60; Rh -0.03 -2.67 -6.60; Rh -0.02 -0.01 -7.12; Rh 2.16 2.90 -6.13; Rh 2.18 -5.02 -4.58; Rh -4.41 0.27 -5.61; Rh -4.41 -2.37 -5.10; Rh 1.08 4.09 5.84; Rh 1.06 -0.32 7.34; Rh 1.07 -2.96 6.84; Rh 3.27 2.62 6.31; Rh -3.31 2.62 6.31; Rh 4.35 -1.20 -6.13; Rh 3.29 -5.30 4.80; Rh 4.36 1.43 -6.60; Rh 2.13 -1.50 -7.64; Rh -0.06 2.61 -7.64; Rh 1.06 2.32 7.86; Rh -1.13 3.78 7.34; Rh -2.21 4.09 -7.12; Rh 2.18 -4.12 -7.12; Rh 2.16 1.08 -8.16; Rh 3.26 -1.78 7.87; Rh -3.32 -1.78 7.86; Rh -1.12 -0.61 8.85; Rh -2.11 -0.16 -8.69; Rh -4.45 -1.50 -7.64; Rh -2.23 -3.02 -8.16; Rh 3.26 0.86 8.37; Rh -3.32 0.86 8.36; Rh -1.13 -3.24 8.37; Rh 3.26 -4.43 7.34; Rh -0.10 -1.78 -9.02; Rh -3.32 5.25 6.84; Rh -4.42 1.08 -8.16; Rh -2.30 2.33 -9.02; Rh -1.13 2.02 9.39; Rh 1.06 -2.09 9.39; Rh 0.08 -4.27 -8.69; Rh 4.47 -0.16 -8.69; Rh 1.07 0.55 9.87; Rh -3.32 3.50 8.85; Rh 1.07 -4.71 8.85; Rh 4.28 2.33 -9.02; Rh 0.99 2.33 -10.06; Rh 1.18 -0.16 -10.39; Rh 3.19 -1.78 -10.06; Rh -3.40 -1.78 -10.06; Rh 1.07 3.19 10.37; Rh 3.27 -0.91 10.37; Rh -3.32 -0.91 10.37; Rh -1.12 4.65 9.87; Rh 3.27 -3.56 9.87; Rh -1.13 1.08 -10.92; Rh 5.45 2.02 9.39; Rh -1.02 3.94 -10.39; Rh -1.12 -2.37 10.90; Rh 1.06 -3.02 -10.92; Rh -1.13 0.27 11.40; Rh 3.27 1.73 10.90; Rh -3.32 1.73 10.89; Rh -1.16 -1.50 -11.44; Rh 3.37 -4.27 -10.39; Rh 1.06 -1.20 11.93; Rh 1.07 -3.84 11.40; Rh 3.23 2.61 -11.44; Rh -3.35 2.61 -11.44; Rh -1.14 2.90 11.93; Rh 3.27 -0.01 -11.96; Rh -3.31 -0.01 -11.96; Rh 1.06 1.43 12.39; Rh -3.33 5.19 -10.92; Rh -3.32 4.37 11.40; Rh 1.07 4.09 -11.96; Rh 3.26 -2.68 12.39; Rh -3.33 -2.68 12.39; Rh 3.25 -5.31 11.93"}, "run_times": ["relaxations with the learned potential PET-MAD, which propose the guest's sites, 3 runs (108 to 144 atoms): 90 to 109 s each on 16 vCPUs (AMD EPYC, Intel Xeon).", "r²SCAN relaxation, 12 runs (108 to 144 atoms): 100 to 664 s each on 8 vCPUs (AMD EPYC, Intel Xeon).", "r²SCAN single point, with a search for lower electronic states, in the DFT code, 3 runs (108 to 144 atoms): 33 to 125 s each on one H200.", "r²SCAN single point, with a search for lower electronic states, in the DFT code, 8 runs (108 to 144 atoms): 361 to 2,416 s each on 16 vCPUs (AMD EPYC, Intel Xeon).", "PBEsol stresses of the perfect crystal, for its lattice, in the DFT code (1 atoms): 6 s on 16 vCPUs (AMD EPYC).", "PBEsol single point, with a search for lower electronic states, in the DFT code, 2 runs (108 atoms): 144 to 250 s each on 8 vCPUs (AMD EPYC).", "RPBE stresses of the perfect crystal, for its lattice, in the DFT code (1 atoms): 5 s on 16 vCPUs (AMD EPYC).", "RPBE single point, with a search for lower electronic states, in the DFT code, 2 runs (108 atoms): 247 to 373 s each on 8 vCPUs (AMD EPYC).", "PBEsol single point, with a search for lower electronic states, in the DFT code (144 atoms): 672 s on 16 vCPUs (Intel Xeon).", "PBEsol single point, with a search for lower electronic states, in the DFT code, 2 runs (144 atoms): 23 to 34 s each on one H200.", "RPBE single point, with a search for lower electronic states, in the DFT code (144 atoms): 722 s on 16 vCPUs (AMD EPYC).", "RPBE single point, with a search for lower electronic states, in the DFT code, 2 runs (144 atoms): 36 to 40 s each on one H200.", "r²SCAN relaxation, 4 runs (144 atoms): 804 to 1,815 s each on 16 vCPUs (AMD EPYC, Intel Xeon).", "r²SCAN relaxation, 3 runs (144 atoms): 21 to 27 s each on one H100.", "r²SCAN relaxation (144 atoms): 22 s on one H200.", "r²SCAN single point, with a search for lower electronic states, in the DFT code, 4 runs (144 atoms): 57 to 137 s each on one H100.", "PBEsol single point, with a search for lower electronic states, in the DFT code (144 atoms): 34 s on one H100.", "RPBE single point, with a search for lower electronic states, in the DFT code (144 atoms): 41 s on one H100."]}